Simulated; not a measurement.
{"film": "amorphous In–Ga–Sn oxide (In:Ga:Sn = 4:1:1)", "defect": "an oxygen vacancy", "series": "Oxygen vacancies in amorphous In–Ga–Sn oxide (In:Ga:Sn = 4:1:1), from site to site", "method": "Plane-wave PAW DFT in our DFT code, at the one k-point (¼, ¼, ¼) and at the film's own fixed lattice. r²SCAN found the structures, with the middle of a smooth cutoff at 330 eV in the searches and then at 540 eV. HSE06, DD-PBE0 and HISS are single points at those structures, at 510 eV. DD-PBE0 has 1/ε∞ = 0.254 of exact exchange, by the film's calculated ε∞, and HISS is a double range-separated hybrid. An even number of electrons was relaxed without spin, and then tested for a lower magnetic state in r²SCAN, but in the hybrids only at saddles with a narrow gap. \"HSE06, relaxed\" is no single point, but has each structure converged again in HSE06. At each charge DFT relaxed starting structures about the site, and for a full shell that stayed there a learned potential proposed more. The lowest form at the site was taken, which needn't be the lowest in the cell. Where hops were searched, it then settled, step by step, into any lower minimum that it reaches with its electrons kept, either over less than 0.2 eV or, if that minimum is no hop away, by a way no higher than its lowest hop. Values are for the settled form unless they say otherwise. A vacancy lies at that O site of the perfect film which is left over when all O are matched to those by the least movement, so it can move while trapped electrons stay on some of the same metals. An ionised one often settles at another site, and its main level then includes that move. Annealing, which wasn't done, would let an ionised one find lower sites and the glass close up further about it, and so raise its levels. Where no other start held two electrons, some moved metals or an O by 1 to 3 Å to make room for them, and how fast such a form arises is unknown. A hop moves an O or H by over 1.5 Å to another site, or changes what an H is bonded to. It keeps any trapped electrons at every minimum and saddle on its way, and in r²SCAN has a barrier back of at least 0.15 eV. Its barrier is r²SCAN's highest saddle over the start, with no zero-point energy or correction for images. Where it has several, those within 0.1 eV of that one were tested too, and some lower ones, as where its prefactor is large. Its rate adds the waiting time over any of them that lengthens the wait by a quarter or more in some method. An untested one may still be the slowest. A rate is along that one way, and counts no time in any minimum but the start. A hop's end may fall further. A single hop may be undone, so these aren't the activation energies of diffusion. Climbing-image nudged elastic bands (NEBs) ran towards the likeliest neighbouring minima. A saddle was sought at each hump, and any that converged was relaxed down both sides, until saddles, or NEBs with no hump, joined the two ends, or a few rounds had run. The lowest hops found are given, with each sort of end in turn. Rates are from harmonic transition-state theory with quantum modes and no thermal expansion, times Skodje and Truhlar's tunnelling factor for a parabolic barrier. A prefactor is one saddle's rate divided by exp(−barrier/kT), so it includes the zero-point energy, which the barrier leaves out. Every method's rate has r²SCAN's prefactor, in which any other mode within 15 cm⁻¹ of zero counts as 15. The modes are the whole cell's, at the lower cutoff. Structures and charges are r²SCAN's. A metal counts as bonded to O and to H within 2.65 and 2.45 Å for In, 2.35 and 2.2 Å for Ga and 2.6 and 2.35 Å for Sn. A bond to O is broken or made if it passes that by 0.15 Å on both sides. Coordinates are in Å from the O, the vacant site, the H or the middle of two H.", "film's_making": "The film is modelled by 6 cubic and periodic cells of 155 atoms, with no surface and no hydrogen of their own. They're fully oxidised (In at +3, Ga at +3, Sn at +4), so no cation dopes them, and they have no carriers. A learned potential cooled each from a melt, at 30 K/ps from 1,900 to 700 K, at no pressure. Its cations began mixed at random, and cells so small can't show whether they would separate. r²SCAN relaxed the cells to zero pressure, though a cube keeps a shear stress, mostly of 1 to 2 GPa, and aged them: it put a vacancy (neutral, and +2) or a proton at each O, or a hydride beside each metal atom, relaxed, undid that and relaxed again, and kept forms that were over 0.04 eV lower with no O–O or metal–metal bond. A wider search can still find lower ones. A sputtered or ALD film isn't made so, and its structure may differ.", "known_errors": "A random sample of defects was repeated, across some tens of amorphous oxides of In or Sn with various other cations. At the same structures, 55 r²SCAN barriers differed in VASP by 0.04 eV (root mean square; 5% of their mean). Against the RPA at the same structures, 227 barriers differed by 14% of their mean in r²SCAN, 8% in HSE06, 7% in DD-PBE0 and 18% in HISS (root mean squares). On average r²SCAN's were 7% lower, and HISS's 7% higher. The following tests are of the same methods in amorphous In–Ga–Zn oxides, and not in this film. At 34 sites r²SCAN's search was repeated with twice the effort and another seed. Of their 50 lowest barriers, 37 stayed within 0.05 eV. The rest moved by a median of 24%, and three several-fold, mostly as the defect began in another form. At the full cutoff and with opposite finite differences, 12 hops' r²SCAN prefactors moved by 0.08 of a decade (root mean square; 20%), but the harmonic approximation itself wasn't tested. Converged again in cells eight times as large, in r²SCAN at the lower cutoff, 61 barriers moved by 0.10 eV (root mean square; 12% of their mean), and most where the defect rearranges the film widely. Nine more had saddles whose filled level lay over r²SCAN's conduction edge or within 0.3 eV of it, and at least four of those ionised. Even with their electrons kept at the defect, the nine fell by 25% on average (17% in HSE06 at those structures), and two by over 75%. ", "lab_check": "Nothing that this method gives for defects in this film has been checked against measurements. Against six measured amorphous oxides with Sn or Mg, HSE06's gaps were on average 31% too narrow, and HISS's and DD-PBE0's 12 and 15% off (root mean squares). What follows is of the same method in oxides of In, Ga and Zn alone. We found no measured barrier or rate that is known to be this defect's, so these values are unchecked. Models of films' anneals and transistors' drift that were built on like calculations have missed their tests against measurements.", "cell": {"atoms": "In40 Ga10 Sn10 O95", "side_Å": 12.67, "film's_density_g/cm³": 6.61}, "site": "cell 4, site 120 (InGa2), an O that was chosen at random, apart from its cell's others", "charges": [{"charge": "+2", "start": {"vacant_O_site_in_the_perfect_film": {"its_metals_(and_how_many_O_each_has)": "Ga at 1.87 Å (4 O), Ga at 1.89 Å (5 O), In at 2.13 Å (5 O)", "Bader_charge_e": -1.32, "electron's_potential_energy_over_the_mean_at_O_eV": -0.52}}, "search": "12 relaxations at neighbouring places, 25 NEBs and 26 saddles", "hops": [{"hop": "the vacancy moves", "saddles_on_the_way": 1, "film's_change": {"furthest_move": "O by 2.53 Å", "move_over_0.5_Å": "6 O, 2 Ga and 2 In", "bonds_broken": "4 In–O, 2 Ga–O and 1 Sn–O", "bonds_made": "4 In–O, 1 Ga–O and 1 Sn–O"}, "saddle": {"its_unstable_mode_moves_most": "O", "moving_O's_metals": "Ga at 1.76 Å (3 O), In at 2.11 Å (5 O)", "atoms_within_3.5_Å_of_the_moving_O_xyz": "O 0.00 0.00 0.00; Ga 0.74 -1.14 1.12; In -1.69 1.26 -0.07; O -2.51 0.02 1.44; O -0.39 2.95 0.12; In 1.62 2.50 0.27; O -0.21 -1.40 2.66; O 2.45 -1.55 1.26; O 1.75 2.04 -1.74; O -0.08 -1.19 -2.98; In -1.14 0.42 3.24; O 3.27 1.19 0.18", "imaginary_wavenumber_cm⁻¹": 94}, "end": {"metals_about_the_emptied_site": "In3Ga"}, "end_over_the_start_eV": {"r²SCAN": -0.57, "HSE06": -0.4, "DD-PBE0": -0.4, "HISS": -0.25, "HSE06, relaxed": -0.36}, "barrier's_range_across_methods": {"eV": 0.25, "percent_of_their_mean": 29}, "zero-point_change_eV": -0.06, "rates": {"100 °C": {"prefactor_THz": 49.0, "log10_of_the_rate_per_second": {"r²SCAN": 3.7, "HSE06": 2.4, "DD-PBE0": 2.3, "HISS": 0.3, "HSE06, relaxed": 2.5}, "range_in_decades": 3.3}, "250 °C": {"prefactor_THz": 39.0, "log10_of_the_rate_per_second": {"r²SCAN": 6.4, "HSE06": 5.6, "DD-PBE0": 5.5, "HISS": 4.1, "HSE06, relaxed": 5.6}, "range_in_decades": 2.4}, "400 °C": {"prefactor_THz": 36.0, "log10_of_the_rate_per_second": {"r²SCAN": 8.0, "HSE06": 7.3, "DD-PBE0": 7.3, "HISS": 6.1, "HSE06, relaxed": 7.4}, "range_in_decades": 1.8}}}, {"hop": "the vacancy moves", "saddles_on_the_way": 1, "film's_change": {"furthest_move": "O by 1.78 Å", "move_over_0.5_Å": "2 O", "bonds_broken": "1 In–O, 1 Ga–O and 1 Sn–O", "bonds_made": "2 In–O"}, "saddle": {"its_unstable_mode_moves_most": "O", "moving_O's_metals": "Ga at 1.87 Å (4 O), In at 2.44 Å (5 O), In at 2.58 Å (6 O)", "atoms_within_3.5_Å_of_the_moving_O_xyz": "O 0.00 0.00 0.00; Ga 0.58 -1.63 -0.71; In -0.66 -0.94 2.15; In 0.42 2.15 1.37; O -0.93 -2.38 0.53; O 2.18 0.06 -1.56; In 0.95 1.74 -1.87; Sn -2.18 0.30 -1.74; O -2.34 1.68 -0.26; O 0.08 3.02 -0.49; O -0.40 1.02 2.91; O 0.66 -1.74 -2.70; O -1.15 1.68 -2.73; O -2.70 -0.76 1.97; O -3.34 -0.74 -0.52", "imaginary_wavenumber_cm⁻¹": 147}, "end": {"metals_about_the_emptied_site": "InGaSn"}, "end_over_the_start_eV": {"r²SCAN": 0.47, "HSE06": 0.51, "DD-PBE0": 0.52, "HISS": 0.59, "HSE06, relaxed": 0.52}, "barrier_eV": {"r²SCAN": 0.75, "HSE06": 0.78, "DD-PBE0": 0.79, "HISS": 0.85}, "barrier's_range_across_methods": {"eV": 0.11, "percent_of_their_mean": 14}, "zero-point_change_eV": -0.02, "rates": {"100 °C": {"prefactor_THz": 4.8, "log10_of_the_rate_per_second": {"r²SCAN": 2.6, "HSE06": 2.1, "DD-PBE0": 2.0, "HISS": 1.1, "HSE06, relaxed": 1.4}, "range_in_decades": 1.5}, "250 °C": {"prefactor_THz": 4.6, "log10_of_the_rate_per_second": {"r²SCAN": 5.5, "HSE06": 5.1, "DD-PBE0": 5.1, "HISS": 4.4, "HSE06, relaxed": 4.6}, "range_in_decades": 1.0}, "400 °C": {"prefactor_THz": 4.5, "log10_of_the_rate_per_second": {"r²SCAN": 7.1, "HSE06": 6.8, "DD-PBE0": 6.8, "HISS": 6.3, "HSE06, relaxed": 6.4}, "range_in_decades": 0.8}}}, {"hop": "the vacancy moves", "saddles_on_the_way": 1, "film's_change": {"furthest_move": "O by 2.64 Å", "move_over_0.5_Å": "9 O, 2 Ga and 1 In", "bonds_broken": "5 In–O and 3 Ga–O", "bonds_made": "6 In–O and 1 Ga–O"}, "saddle": {"its_unstable_mode_moves_most": "O", "moving_O's_metals": "Ga at 1.89 Å (5 O), In at 1.97 Å (4 O), In at 2.60 Å (6 O)", "atoms_within_3.5_Å_of_the_moving_O_xyz": "O 0.00 0.00 0.00; Ga 0.58 0.12 -1.79; In -0.71 0.84 1.64; O 0.88 -1.71 -1.48; In -0.35 -2.58 0.06; O -0.49 1.56 -2.30; O 0.03 -2.04 2.06; O -2.74 0.67 0.98; O 2.03 1.42 -2.27", "imaginary_wavenumber_cm⁻¹": 119}, "end": {"metals_about_the_emptied_site": "In3Ga"}, "end_over_the_start_eV": {"r²SCAN": -1.04, "HSE06": -0.94, "DD-PBE0": -0.94, "HISS": -0.93, "HSE06, relaxed": -0.9}, "barrier_eV": {"r²SCAN": 0.92, "HSE06": 0.88, "DD-PBE0": 0.89, "HSE06, relaxed": 0.92}, "barrier's_range_across_methods": {"eV": 0.09, "percent_of_their_mean": 10}, "zero-point_change_eV": -0.01, "rates": {"100 °C": {"prefactor_THz": 1.1, "log10_of_the_rate_per_second": {"r²SCAN": -0.5, "HSE06": 0.1, "DD-PBE0": 0.1, "HISS": 0.8, "HSE06, relaxed": -0.3}, "range_in_decades": 1.2}, "250 °C": {"prefactor_THz": 1.1, "log10_of_the_rate_per_second": {"r²SCAN": 3.1, "HSE06": 3.5, "DD-PBE0": 3.5, "HISS": 4.0, "HSE06, relaxed": 3.2}, "range_in_decades": 0.9}, "400 °C": {"prefactor_THz": 1.1, "log10_of_the_rate_per_second": {"r²SCAN": 5.1, "HSE06": 5.4, "DD-PBE0": 5.4, "HISS": 5.8, "HSE06, relaxed": 5.2}, "range_in_decades": 0.7}}}]}, {"charge": "0", "start": {"vacant_O_site_in_the_perfect_film": {"its_metals_(and_how_many_O_each_has)": "Ga at 1.87 Å (4 O), Ga at 1.89 Å (5 O), In at 2.13 Å (5 O)", "Bader_charge_e": -1.32, "electron's_potential_energy_over_the_mean_at_O_eV": -0.52}, "trapped_electrons": {"of_the_highest_filled_level": "In with 3 O has 22% (and gains 0.69 e), Ga with 3 O has 16% (and gains 0.50 e)", "closest_of_those_metals": "In–Ga at 2.60 Å, against 3.04 in the perfect film"}}, "search": "13 relaxations at neighbouring places, 17 NEBs and 18 saddles", "ionising": "It can give electrons to the conduction band. In r²SCAN the lowest such way found has its top 0.61 eV over the start. That is only an upper bound, and has no rate, since the band lies well over its true edge at this k-point. That way is lower than any hop that was found at this charge, so in r²SCAN it would probably ionise first.", "hops": [{"hop": "the vacancy moves", "saddles_on_the_way": 2, "film's_change": {"furthest_move": "O by 3.57 Å", "move_over_0.5_Å": "4 O, 1 Ga and 1 In", "bonds_broken": "5 In–O and 1 Ga–O", "bonds_made": "4 In–O and 2 Ga–O"}, "saddle": {"its_unstable_mode_moves_most": "O", "moving_O's_metals": "In at 1.99 Å (5 O), In at 2.20 Å (6 O)", "atoms_within_3.5_Å_of_the_moving_O_xyz": "O 0.00 0.00 0.00; In -0.91 1.46 1.00; In -0.83 -1.88 -0.79; Ga -0.09 0.45 -2.44; O 0.98 -1.07 -2.10; O -1.67 -0.43 -2.12; In 1.59 -2.11 1.72; O -1.28 0.78 2.92; O 1.18 1.86 2.49; O -0.64 2.23 -2.48; In -1.13 -1.88 2.61; O 2.85 -1.93 0.15; O -2.91 1.82 0.50", "imaginary_wavenumber_cm⁻¹": 150}, "end": {"trapped_electrons": {"of_the_highest_filled_level": "In with 4 O has 24% (and gains 0.87 e), In with 4 O has 7% (and gains 0.23 e)", "closest_of_those_metals": "In–In at 3.11 Å, against 3.69 in the perfect film"}, "metals_about_the_emptied_site": "In3"}, "end_over_the_start_eV": {"r²SCAN": -0.26, "HSE06": -0.22, "DD-PBE0": -0.21, "HISS": -0.05, "HSE06, relaxed": -0.2}, "barrier_eV": {"r²SCAN": 2.26, "HSE06": 2.2, "DD-PBE0": 2.22, "HISS": 2.39, "HSE06, relaxed": 2.23}, "barrier's_range_across_methods": {"eV": 0.19, "percent_of_their_mean": 8}, "zero-point_change_eV": 0.0, "rates": {"100 °C": {"prefactor_THz": 2.0, "log10_of_the_rate_per_second": {"r²SCAN": -18.2, "HSE06": -17.4, "DD-PBE0": -17.6, "HISS": -19.9, "HSE06, relaxed": -17.8}, "range_in_decades": 2.5}, "250 °C": {"prefactor_THz": 2.1, "log10_of_the_rate_per_second": {"r²SCAN": -9.5, "HSE06": -8.9, "DD-PBE0": -9.0, "HISS": -10.7, "HSE06, relaxed": -9.2}, "range_in_decades": 1.8}, "400 °C": {"prefactor_THz": 2.1, "log10_of_the_rate_per_second": {"r²SCAN": -4.6, "HSE06": -4.1, "DD-PBE0": -4.3, "HISS": -5.5, "HSE06, relaxed": -4.4}, "range_in_decades": 1.4}}}], "notes": ["The search went on past any minimum in which its electrons stayed on the same two metals, or in the same lone pair of a Sn, Sb or Ge, and counted that as its own site."]}], "note_on_the_runs": "A run of rough relaxations has up to four, with the time of all and the steps of the longest.", "run_times": ["rough r²SCAN relaxations of a search, in our DFT code, 7 runs (154 atoms): 194 to 963 s each on 4 vCPUs (AMD EPYC, Intel Xeon).", "rough r²SCAN bands, with their saddles and descents, in our DFT code, 42 runs (154 atoms): 123 to 3,845 s each on 4 vCPUs (AMD EPYC, Intel Xeon).", "r²SCAN saddle search and single point, in our DFT code, 6 runs (154 atoms): 244 to 1,248 s each on 8 vCPUs (AMD EPYC, Intel Xeon).", "single points in HSE06, DD-PBE0, HISS, with the search for lower states, in our DFT code, 8 runs (154 atoms): 37 to 48 s each on one H100.", "HSE06 saddle search and single point, in our DFT code, 4 runs (154 atoms): 27 to 42 s each on one H100.", "r²SCAN relaxation and single point, in our DFT code, 4 runs (154 atoms): 247 to 605 s each on 8 vCPUs (Intel Xeon).", "HSE06 relaxation and single point, in our DFT code, 4 runs (154 atoms): 23 to 26 s each on one H100.", "the whole cell's rough r²SCAN force constants, by finite differences, in our DFT code, 6 runs (154 atoms): 149 to 175 s each on one H100."]}